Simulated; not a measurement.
{"material": "Fd-3m HfMo₂(110) on I-42d CuInS₂(110)", "family": "metals on semiconductors and insulators", "design": {"substrate": "CuInS2", "film": "HfMo2", "fit": 1}, "method": "One abrupt interface between two stoichiometric slabs in vacuum, at 0 K, with the film strained to the substrate. Indices are on the axes of each space group's standard setting. Each crystal was relaxed beforehand in r²SCAN+rVV10 in VASP. The learned potential PET-MAD ranked its faces and endings, and with D3 chose the arrangement, and but for magnetic metals and some other magnets set the film's thinning and inner displacements and each slab's far face, which DFT holds as they are. r²SCAN+rVV10 in our DFT code (PAW, 480 eV, dipole correction) relaxed up to 6 Å on each side of the interface, and the same atoms of each slab alone, for up to three pairs of endings. The values are those of the pair with the highest work of separation less the cost of its two cuts, which is the potential's less what the bare slabs gain in DFT. Band edges are those of the unstrained bulk crystals in HSE06, plus any spin–orbit shift from r²SCAN in VASP, lined up by the atoms' potentials in each slab's middle, and followed to the interface along any field there.", "check_against_measurements": {"summary": "The barriers were compared with published measurements on 249 pairs, whatever face was measured and with a pair's two barriers related by its measured gap, and were 0.45 eV off for electrons and 0.53 for holes (root mean square), with the largest misses on wide gaps. Their differences between two substrates under one metal beat predicting none, though for electrons only narrowly without the gaps of over 5 eV, but those between two metals on one substrate didn't: they were 0.44 eV off against 0.38, though 70% of those measured at 0.2 eV or more had the right sign. The works were compared with those of 62 pairs, mostly from liquid drops on ceramics or glass and then raised by 28% (the median by which the solid metals' calculated surface energies exceed their liquids' measured surface tensions), and were 0.76 J/m² too high on average, most of all on nitrides, SiC and diamond, and their differences were worse than predicting none (1.04 against 0.54 J/m²). The dipole is unchecked. Where two metals' barriers were calculated to differ by 0.65 eV or more, the measured difference was typically a third of that, so a ranking of metals is the calculation's, and may not hold in real contacts. The 25 electron barriers that were calculated at 0.6 eV or less, with 1.5 eV or more for holes, were 0.5 eV too low on average. About a fifth of the library was added after this comparison: most of its magnets, ordered alloys and semimetals, every crystal of over 24 atoms, and those with Pr, Nd or a noble gas. Eleven electron barriers with those metals, seven of them Cr's, were then 0.77 eV off, or 0.43 without Cr on BN, which was 2.2 eV too low. Three more were stopped unfinished.", "properties": {"electron barrier": {"bar": "missed, with an error in a change of substrate of 0.63 eV, against a bar of 0.40 and 1.31 for predicting no change", "least_change_taken_as_resolved": "0.65 eV"}, "hole barrier": {"bar": "missed, with an error in a change of substrate of 0.80 eV, against a bar of 0.40 and 1.71 for predicting no change", "least_change_taken_as_resolved": "0.8 eV"}}, "failed": {"a barrier's change between two metals on one substrate": "an error of 0.44 eV, against a bar of 0.40 and 0.38 for predicting no change", "work of separation": "an error in a change of 1.04 J/m², against a bar of 0.45 and 0.54 for predicting no change"}}, "known_limit": "Against measurements of liquid metals on crystals with a gap, this method's works of separation did worse than predicting no change. They are those of ideal, clean faces, and can be many times the measured ones, above all on diamond, SiC and nitrides. Our DFT code often warns that a k-mesh, which is shifted off Γ, lacks the crystal's symmetry. For 107 bulk crystals with that warning, the HSE06 gaps were within 0.1 eV of VASP's. Its effect on the slabs is untested.", "warnings": ["Nothing tests how far the two crystals would react in time, or whether this interface could be grown. Other faces, endings or oxygen contents can give very different values."], "caution": "Some of these results are doubtful; see the notes after them.", "substrate": {"formula": "CuInS2", "space_group": "I-42d", "lattice_lengths_A": [5.497, 5.497, 11.102], "face": "(110)", "cells_in_the_ending": 1, "outer_planes_before_relaxing": "CuInS₂, CuInS₂ at 2.1 Å", "on_the_relaxed_bare_face": "each element's outermost atom lies at a depth of 0.0 Å for S, 0.7 Å for In and 0.8 Å for Cu", "hse06_gap_eV": 1.19, "r2scan_rvv10_gap_without_spin_orbit_coupling_eV": 0.36, "spin_orbit_coupling_included": true, "bare_ionisation_energy_eV": 5.82, "bare_electron_affinity_eV": 4.64}, "film": {"formula": "HfMo2", "space_group": "Fd-3m", "lattice_lengths_A": [7.535, 7.535, 7.535], "face": "(110)", "cells_in_the_ending": 1, "outer_planes_before_relaxing": "Mo, Hf₂Mo₂ at 1.3 Å, Mo₂ at 2.7 Å (the cut goes through a plane of Mo₂, and leaves it partly filled, with Mo)", "on_the_relaxed_bare_face": "each element's outermost atom lies at a depth of 0.0 Å for Mo and 1.2 Å for Hf", "note": "The lattice lengths are the unstrained crystal's, and the bare levels the strained film's.", "bare_work_function_eV": 4.11}, "fit": "2 cells of HfMo₂(110) on 2 of CuInS₂(110), with [001] along [1-10], in 86.3 Å² and 156 atoms; the film is strained by +4.2% and +3.2% in the plane and −3.3% along its normal", "values": {"electron_barrier_eV": 0.17, "hole_barrier_eV": 1.02, "work_of_separation_J_per_m2": 3.11, "shortest_distance_across_A": 2.33, "interface_dipole_eV": -0.69}, "standard_errors": {"work_of_separation_J_per_m2": 0.05, "electron_barrier_eV": 0.2, "hole_barrier_eV": 0.2, "interface_dipole_eV": 0.2, "shortest_distance_across_A": 0.03}, "definitions": {"electron_barrier_eV": "The substrate's conduction edge less the Fermi level.", "hole_barrier_eV": "The Fermi level less the substrate's valence edge.", "work_of_separation_J_per_m2": "The energy to part the interface into two relaxed slabs, with the film still strained.", "shortest_distance_across_A": "The shortest distance between an atom of the substrate and one of the film.", "interface_dipole_eV": "How far joining raises the film's levels against the substrate's, from where a common vacuum level puts them.", "standard_errors": "Rough allowances for tied endings, a field in a slab, charge in r²SCAN's bands or a semimetal's gap on the k-mesh. They aren't statistical, and leave out the method's own error."}, "search": ["the learned potential PET-MAD, with D3's dispersion, relaxed 32 placings of 3 pairs of endings, and has a work of separation of 3.16 J/m² for this one", "CuInS₂ ends, before relaxing and in one cell of its face, in CuInS₂, CuInS₂ at 2.1 Å", "HfMo₂ ends, before relaxing and in one cell of its face, in Mo, Hf₂Mo₂ at 1.3 Å, Mo₂ at 2.7 Å (the cut goes through a plane of Mo₂, and leaves it partly filled, with Mo)"], "other_endings": ["in the same DFT with HfMo₂ ending in Hf₂Mo₂, Mo₂ at 1.3 Å, Hf₂Mo₂ at 2.7 Å, which ranks 0.10 J/m² behind: electron barrier 0.08 eV, hole barrier 1.11 eV, dipole −0.72 eV and work of separation 3.01 J/m², with a bare work function of 4.00 eV for HfMo₂ and Mo–S nearest across (its joined cell's furthest atom, of S, moved 1.48 Å; less sure, for charge in r²SCAN's own bands, a rearranged joined cell and the start of a reaction or of mixing)", "in the same DFT with HfMo₂ ending in Mo₂, Hf₂Mo₂ at 1.3 Å, Mo₂ at 2.7 Å, which ranks 0.89 J/m² behind: electron barrier 0.26 eV, hole barrier 0.93 eV, dipole −1.03 eV and work of separation 2.24 J/m², with a bare work function of 3.87 eV for HfMo₂ and Mo–S nearest across (its joined cell's furthest atom, of Cu, moved 1.20 Å; less sure, for a rearranged joined cell)", "another pair of endings ties with the first, in this ranking or in the potential's alone, so its values could have come first"], "bonding": "shortest distance across 2.33 Å (Mo–S, the film's atom first); contacts within 1.17 times their covalent radii and 0.7 Å of both atoms' shortest: Mo–S 9.3 per nm² at 2.33–2.60 Å, Hf–S 7.0 per nm² at 2.56–3.01 Å, Mo–Cu 7.0 per nm² at 2.60–2.98 Å, Hf–Cu 4.6 per nm² at 2.69–3.19 Å, Mo–In 8.1 per nm² at 2.76–3.02 Å, Hf–In 3.5 per nm² at 3.01–3.19 Å", "structure": {"cell_A": [[4.459, 6.368, 0.0], [-9.094, 6.368, 0.0], [0.0, 0.0, 48.0]], "symbols": "S Cu In S S Cu In S S Cu In S S Cu In S S Cu In S S Cu In S S Cu In S S Cu In S S Cu In S S Cu In S S Cu In S S Cu In S S Cu In S S Cu In S S Cu In S S Cu In S S Cu In S S Cu In S S Cu In S S Cu In S S Cu In S S Cu In S S Cu In S S Cu In S Mo Hf Hf Mo Mo Mo Mo Hf Hf Mo Mo Mo Mo Hf Hf Mo Mo Mo Mo Hf Hf Mo Mo Mo Mo Hf Hf Mo Mo Mo Mo Hf Hf Mo Mo Mo Mo Hf Hf Mo Mo Mo Mo Hf Hf Mo Mo Mo Mo Hf Hf Mo Mo Mo Mo Hf Hf Mo Mo Mo", "substrate_atoms": 96, "positions_from_the_learned_potential_A": [[-3.39, 7.21, 6.71], [-0.85, 2.98, 7.38], [1.35, 6.0, 7.31], [1.05, 3.77, 6.58], [-4.75, 10.28, 8.65], [2.06, 3.31, 8.56], [-2.25, 6.4, 8.73], [-6.77, 7.34, 8.87], [1.14, 4.06, 10.56], [-5.69, 6.37, 10.67], [-1.18, 3.18, 10.67], [-3.5, 7.07, 10.79], [-6.91, 7.07, 12.5], [0.0, 0.0, 12.62], [2.23, 3.18, 12.62], [-4.55, 10.44, 12.73], [-3.39, 7.26, 14.45], [-1.16, 3.18, 14.56], [-5.71, 6.37, 14.56], [1.03, 3.89, 14.67], [-4.68, 10.26, 16.39], [-6.86, 9.55, 16.5], [0.0, 0.0, 16.5], [-6.78, 7.26, 16.62], [1.16, 4.07, 18.33], [-5.71, 6.37, 18.45], [-1.16, 3.18, 18.45], [-3.52, 7.07, 18.56], [-6.91, 7.07, 20.28], [0.0, 0.0, 20.39], [-6.86, 9.55, 20.39], [-4.55, 10.44, 20.5], [-3.39, 7.26, 22.22], [-1.16, 3.18, 22.33], [-5.71, 6.37, 22.33], [1.03, 3.89, 22.45], [-4.83, 10.23, 24.02], [2.09, 3.17, 24.34], [-8.98, 6.31, 24.15], [-6.74, 7.27, 24.41], [1.07, 3.99, 26.17], [-5.75, 6.46, 26.42], [-1.25, 3.02, 26.52], [-3.49, 7.15, 26.4], [-6.82, 7.65, 28.11], [3.72, 6.51, 28.2], [1.73, 3.98, 28.61], [-4.15, 9.83, 28.43], [-1.08, 0.84, 6.71], [-3.17, 9.35, 7.38], [-5.43, 6.0, 7.31], [-1.27, 10.14, 6.58], [-2.43, 3.92, 8.65], [-4.72, 3.31, 8.56], [-9.03, 6.4, 8.73], [0.01, 7.34, 8.87], [-5.64, 4.06, 10.56], [1.09, 6.37, 10.67], [-3.5, 9.55, 10.67], [3.27, 7.07, 10.79], [-0.13, 7.07, 12.5], [-2.32, 6.37, 12.62], [-4.55, 3.18, 12.62], [-2.23, 4.07, 12.73], [-1.07, 0.89, 14.45], [-3.48, 9.55, 14.56], [1.07, 6.37, 14.56], [-1.29, 10.26, 14.67], [-2.36, 3.89, 16.39], [-0.09, 9.55, 16.5], [-2.32, 6.37, 16.5], [-0.0, 7.26, 16.62], [-5.62, 4.07, 18.33], [1.07, 6.37, 18.45], [-3.48, 9.55, 18.45], [3.26, 7.07, 18.56], [-0.13, 7.07, 20.28], [-2.32, 6.37, 20.39], [-0.09, 9.55, 20.39], [-2.23, 4.07, 20.5], [-1.07, 0.89, 22.22], [-3.48, 9.55, 22.33], [1.07, 6.37, 22.33], [-1.29, 10.26, 22.45], [-2.26, 3.84, 24.26], [-4.43, 3.21, 24.2], [-2.35, 6.3, 24.31], [-0.07, 7.3, 24.37], [-5.74, 4.23, 25.84], [1.03, 6.23, 26.01], [-3.54, 9.56, 25.95], [3.23, 6.85, 26.09], [0.5, 6.69, 28.39], [-2.69, 7.15, 28.8], [-0.78, 9.64, 28.02], [-2.58, 4.83, 28.42], [-7.2, 5.43, 41.42], [-5.45, 7.92, 40.34], [-4.32, 4.71, 40.32], [-2.58, 9.5, 40.35], [-4.94, 11.15, 40.36], [-2.59, 7.16, 39.29], [-7.07, 5.62, 39.08], [-0.93, 9.55, 37.87], [-4.28, 9.6, 37.91], [-7.09, 8.03, 37.88], [-4.79, 6.42, 37.88], [-7.04, 5.65, 36.56], [-2.57, 7.2, 36.59], [-5.4, 8.0, 35.31], [-4.23, 4.83, 35.32], [-2.58, 9.6, 35.31], [-4.86, 11.19, 35.32], [-2.56, 7.22, 34.06], [-7.05, 5.65, 34.02], [-0.89, 9.6, 32.79], [-4.27, 9.64, 32.75], [-7.08, 8.04, 32.71], [-4.8, 6.46, 32.75], [-7.05, 5.66, 31.45], [-2.55, 7.24, 31.45], [-5.35, 8.03, 30.18], [-4.26, 4.84, 30.35], [-2.56, 9.49, 30.23], [-4.92, 11.24, 30.21], [-7.12, 5.49, 29.01], [-2.65, 2.25, 41.42], [-0.9, 4.73, 40.34], [0.23, 1.52, 40.32], [1.96, 6.32, 40.35], [-0.39, 7.97, 40.36], [1.95, 3.98, 39.29], [-2.52, 2.43, 39.08], [3.62, 6.37, 37.87], [0.27, 6.42, 37.91], [-2.54, 4.85, 37.88], [-0.24, 3.23, 37.88], [-2.5, 2.47, 36.56], [1.97, 4.02, 36.59], [-0.85, 4.82, 35.31], [0.31, 1.64, 35.32], [1.96, 6.41, 35.31], [-0.31, 8.01, 35.32], [1.99, 4.03, 34.03], [-2.5, 2.46, 34.02], [3.68, 6.43, 32.77], [0.29, 6.44, 32.77], [-2.52, 4.85, 32.73], [-0.23, 3.25, 32.72], [-2.48, 2.47, 31.46], [1.99, 4.05, 31.4], [-0.84, 4.89, 30.23], [0.29, 1.62, 30.2], [2.03, 6.42, 30.25], [-0.35, 8.01, 30.24], [-2.56, 2.43, 28.94]], "relaxed_positions_A": [[-3.39, 7.21, 6.71], [-0.85, 2.98, 7.38], [1.35, 6.0, 7.31], [1.05, 3.77, 6.58], [-4.75, 10.28, 8.65], [2.06, 3.31, 8.56], [-2.25, 6.4, 8.73], [-6.77, 7.34, 8.87], [1.14, 4.06, 10.56], [-5.69, 6.37, 10.67], [-1.18, 3.18, 10.67], [-3.5, 7.07, 10.79], [-6.91, 7.07, 12.5], [0.0, 0.0, 12.62], [2.23, 3.18, 12.62], [-4.55, 10.44, 12.73], [-3.39, 7.26, 14.45], [-1.16, 3.18, 14.56], [-5.71, 6.37, 14.56], [1.03, 3.89, 14.67], [-4.68, 10.26, 16.39], [-6.86, 9.55, 16.5], [0.0, 0.0, 16.5], [-6.78, 7.26, 16.62], [1.16, 4.07, 18.33], [-5.71, 6.37, 18.45], [-1.16, 3.18, 18.45], [-3.52, 7.07, 18.56], [-6.91, 7.07, 20.28], [0.0, 0.0, 20.39], [-6.86, 9.55, 20.39], [-4.55, 10.44, 20.5], [-3.39, 7.26, 22.22], [-1.16, 3.18, 22.33], [-5.71, 6.37, 22.33], [1.03, 3.89, 22.45], [-4.83, 10.2, 24.01], [2.1, 3.15, 24.33], [-8.97, 6.29, 24.13], [-6.74, 7.26, 24.41], [1.11, 3.98, 26.18], [-5.75, 6.44, 26.41], [-1.16, 2.93, 26.63], [-3.5, 7.13, 26.38], [-6.78, 7.66, 28.1], [3.61, 6.59, 28.26], [1.71, 3.99, 28.65], [-4.14, 9.89, 28.42], [-1.08, 0.84, 6.71], [-3.17, 9.35, 7.38], [-5.43, 6.0, 7.31], [-1.27, 10.14, 6.58], [-2.43, 3.92, 8.65], [-4.72, 3.31, 8.56], [-9.03, 6.4, 8.73], [0.01, 7.34, 8.87], [-5.64, 4.06, 10.56], [1.09, 6.37, 10.67], [-3.5, 9.55, 10.67], [3.27, 7.07, 10.79], [-0.13, 7.07, 12.5], [-2.32, 6.37, 12.62], [-4.55, 3.18, 12.62], [-2.23, 4.07, 12.73], [-1.07, 0.89, 14.45], [-3.48, 9.55, 14.56], [1.07, 6.37, 14.56], [-1.29, 10.26, 14.67], [-2.36, 3.89, 16.39], [-0.09, 9.55, 16.5], [-2.32, 6.37, 16.5], [-0.0, 7.26, 16.62], [-5.62, 4.07, 18.33], [1.07, 6.37, 18.45], [-3.48, 9.55, 18.45], [3.26, 7.07, 18.56], [-0.13, 7.07, 20.28], [-2.32, 6.37, 20.39], [-0.09, 9.55, 20.39], [-2.23, 4.07, 20.5], [-1.07, 0.89, 22.22], [-3.48, 9.55, 22.33], [1.07, 6.37, 22.33], [-1.29, 10.26, 22.45], [-2.23, 3.79, 24.32], [-4.41, 3.21, 24.19], [-2.35, 6.25, 24.31], [-0.08, 7.29, 24.37], [-5.71, 4.2, 25.86], [1.04, 6.22, 25.98], [-3.52, 9.52, 25.92], [3.25, 6.8, 26.06], [0.56, 6.75, 28.4], [-2.75, 7.11, 28.94], [-0.83, 9.64, 28.07], [-2.59, 4.87, 28.4], [-7.19, 5.47, 41.47], [-5.44, 7.96, 40.39], [-4.31, 4.74, 40.37], [-2.58, 9.54, 40.4], [-4.93, 11.19, 40.41], [-2.59, 7.2, 39.34], [-7.06, 5.65, 39.13], [-0.92, 9.59, 37.92], [-4.27, 9.64, 37.97], [-7.08, 8.07, 37.94], [-4.78, 6.45, 37.93], [-7.04, 5.69, 36.61], [-2.57, 7.24, 36.64], [-5.39, 8.04, 35.37], [-4.23, 4.87, 35.37], [-2.58, 9.64, 35.37], [-4.85, 11.23, 35.37], [-2.56, 7.25, 34.12], [-7.06, 5.66, 34.08], [-0.91, 9.61, 32.82], [-4.25, 9.68, 32.78], [-7.1, 8.05, 32.76], [-4.82, 6.48, 32.8], [-7.09, 5.67, 31.46], [-2.56, 7.25, 31.53], [-5.36, 8.08, 30.23], [-4.26, 4.89, 30.39], [-2.59, 9.49, 30.26], [-4.96, 11.23, 30.22], [-7.16, 5.54, 29.02], [-2.64, 2.29, 41.47], [-0.9, 4.77, 40.39], [0.23, 1.56, 40.37], [1.97, 6.35, 40.4], [-0.39, 8.01, 40.41], [1.96, 4.01, 39.34], [-2.52, 2.47, 39.13], [3.63, 6.41, 37.92], [0.27, 6.45, 37.97], [-2.54, 4.88, 37.94], [-0.23, 3.27, 37.93], [-2.49, 2.5, 36.61], [1.98, 4.05, 36.64], [-0.84, 4.86, 35.37], [0.32, 1.68, 35.37], [1.97, 6.45, 35.37], [-0.3, 8.05, 35.37], [1.99, 4.05, 34.09], [-2.5, 2.48, 34.09], [3.65, 6.43, 32.81], [0.3, 6.48, 32.81], [-2.53, 4.88, 32.79], [-0.26, 3.27, 32.78], [-2.5, 2.48, 31.49], [1.97, 4.05, 31.47], [-0.85, 4.93, 30.28], [0.23, 1.66, 30.25], [2.03, 6.41, 30.31], [-0.38, 8.02, 30.26], [-2.57, 2.53, 29.03]], "largest_force_eV_per_A": 0.049}, "notes_on_the_results": {"warnings": ["The Fermi level has reached r²SCAN's own conduction band, whose carriers hold it back, so the barriers are less sure. The edges are read just behind the relaxed atoms.", "The crystals have begun to react or mix, and the values include that. These atoms have lost at least half of their shortest bonds to their own crystal, and are bonded to the other: 1 Cu of CuInS₂ (from S to Mo) and 2 S of CuInS₂ (from Cu to Mo)."]}, "run_times": ["structure search with the learned potential PET-MAD and D3 (156 atoms): 522 s on 16 vCPUs (AMD EPYC).", "r²SCAN+rVV10 potentials and edges of a bulk crystal in our DFT code (8 atoms): 5 s on 16 vCPUs (AMD EPYC).", "HSE06 band edges of a bulk crystal in our DFT code (8 atoms): 9 s on 16 vCPUs (AMD EPYC).", "r²SCAN+rVV10 relaxation of a slab in our DFT code, 7 runs (60 to 156 atoms): 71 to 2,016 s each on 16 vCPUs (AMD EPYC, Intel Xeon).", "r²SCAN+rVV10 single point of a slab in our DFT code, 3 runs (156 atoms): 302 to 451 s each on 60 vCPUs (Intel Xeon).", "r²SCAN+rVV10 single point of a slab in our DFT code, 4 runs (60 to 96 atoms): 73 to 121 s each on 16 vCPUs (AMD EPYC, Intel Xeon)."]}